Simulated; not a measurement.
{"formula": "Ag6TaVSe8", "space_group": "P-4m2", "property": "infrared spectrum", "method": {"name": "r²SCAN+rVV10, from the harmonic vibrations at Γ and the Born charges, with the response to a field in r²SCAN", "program": "dft", "known_error": "In our tests of r²SCAN on 200 measured infrared and Raman lines of 41 crystals, half of the frequencies were within 1.6% and nine in ten within 7%, soft ones worst, but no intensity was compared with a measurement."}, "notes": ["By symmetry, the optical modes are 5A1 + 3B1, seen in Raman spectra alone; 9B2 + 12E, seen in both Raman and infrared spectra; and 4A2, seen in neither.", "Only a few kinds of bond are examined in naming a mode's motion, so it may also stretch others.", "The lines are at their harmonic, transverse frequencies. Stability away from Γ wasn't calculated. Intensities are areas, averaged over directions and for a mole of the formula as it's written. A relative one has the largest as 100, and is null where symmetry forbids the line. Brackets give the direction of the field that is absorbed. Only the main shares of the kinetic energy are given.", "The values leave out spin–orbit coupling.", "The remaining notes are on the crystal's structure and ground state.", "r²SCAN+rVV10 puts Cu's and Ag's filled d levels too high, so such a compound's gap is typically 0.6 to 1.1 eV too narrow, and can close."], "caution": "Some of these results are doubtful; see the notes after them.", "structure": {"cell": {"a": 8.651, "c": 6.121}, "sites": [["Ag", "1a", 0, 0, 0], ["Ag", "1b", 0.5, 0.5, 0], ["Ag", "4i", 0.2489, 0.2489, 0.5], ["Ta", "1c", 0.5, 0.5, 0.5], ["V", "1d", 0, 0, 0.5], ["Se", "4j", 0.2249, 0, 0.2743], ["Se", "4k", 0.2661, 0.5, 0.2669]], "relaxed_in": "r²SCAN+rVV10", "starting_structure": "a guess, made by putting other elements into another crystal's structure, and relaxing or resizing it with learned potentials"}, "values": {"infrared_active_lines": 21, "strongest_line_cm-1": 249, "its_intensity_km_per_mol": 150, "total_intensity_km_per_mol": 492, "highest_polar_longitudinal_frequency_cm-1": 314, "lines": [{"frequency_cm-1": 13, "symmetry": "A2", "relative_intensity": null, "raman_active": false, "kinetic_energy": "Ag 67%, Se 33%"}, {"frequency_cm-1": 30, "symmetry": "B2 (∥ c)", "relative_intensity": 0, "raman_active": true, "kinetic_energy": "Ag 47%, Se 40%"}, {"frequency_cm-1": 31, "symmetry": "E (⊥ c)", "relative_intensity": 0, "raman_active": true, "kinetic_energy": "Ag 73%, Se 27%"}, {"frequency_cm-1": 31, "symmetry": "A2", "relative_intensity": null, "raman_active": false, "kinetic_energy": "Ag 73%, Se 27%"}, {"frequency_cm-1": 36, "symmetry": "E (⊥ c)", "relative_intensity": 0, "raman_active": true, "kinetic_energy": "Ag 71%, Se 29%"}, {"frequency_cm-1": 56, "symmetry": "E (⊥ c)", "relative_intensity": 0, "raman_active": true, "kinetic_energy": "Ag 53%, Se 36%"}, {"frequency_cm-1": 74, "symmetry": "B1", "relative_intensity": null, "raman_active": true, "kinetic_energy": "Ag 69%, Se 31%"}, {"frequency_cm-1": 93, "symmetry": "B2 (∥ c)", "relative_intensity": 9, "raman_active": true, "kinetic_energy": "Ag 66%, Se 32%"}, {"frequency_cm-1": 97, "symmetry": "E (⊥ c)", "relative_intensity": 20, "raman_active": true, "kinetic_energy": "Ag 60%, Se 32%"}, {"frequency_cm-1": 101, "symmetry": "B2 (∥ c)", "relative_intensity": 3, "raman_active": true, "kinetic_energy": "Ag 48%, Se 33%, Ta 19%"}, {"frequency_cm-1": 103, "symmetry": "B2 (∥ c)", "relative_intensity": 0, "raman_active": true, "kinetic_energy": "Ag 79%, Ta 18%"}, {"frequency_cm-1": 103, "symmetry": "E (⊥ c)", "relative_intensity": 0, "raman_active": true, "kinetic_energy": "Ag 60%, Ta 31%"}, {"frequency_cm-1": 103, "symmetry": "A1", "relative_intensity": null, "raman_active": true, "kinetic_energy": "Ag 80%, Se 20%"}, {"frequency_cm-1": 124, "symmetry": "B2 (∥ c)", "relative_intensity": 4, "raman_active": true, "kinetic_energy": "Ag 56%, Se 30%"}, {"frequency_cm-1": 125, "symmetry": "E (⊥ c)", "relative_intensity": 10, "raman_active": true, "kinetic_energy": "Ag 46%, Se 38%, V 16%"}, {"frequency_cm-1": 161, "symmetry": "A2", "relative_intensity": null, "raman_active": false, "kinetic_energy": "Se 69%, Ag 31%"}, {"frequency_cm-1": 166, "symmetry": "E (⊥ c)", "relative_intensity": 0, "raman_active": true, "kinetic_energy": "Se 72%, Ag 27%"}, {"frequency_cm-1": 174, "symmetry": "A1", "relative_intensity": null, "raman_active": true, "kinetic_energy": "Se 94%"}, {"frequency_cm-1": 175, "symmetry": "E (⊥ c)", "relative_intensity": 3, "raman_active": true, "kinetic_energy": "Se 80%, Ag 20%"}, {"frequency_cm-1": 176, "symmetry": "A2", "relative_intensity": null, "raman_active": false, "kinetic_energy": "Se 71%, Ag 29%"}, {"frequency_cm-1": 177, "symmetry": "B1", "relative_intensity": null, "raman_active": true, "kinetic_energy": "Se 96%"}, {"frequency_cm-1": 177, "symmetry": "E (⊥ c)", "relative_intensity": 3, "raman_active": true, "kinetic_energy": "Se 81%, Ag 18%"}, {"frequency_cm-1": 185, "symmetry": "B2 (∥ c)", "relative_intensity": 2, "raman_active": true, "kinetic_energy": "Se 69%, Ag 29%"}, {"frequency_cm-1": 186, "symmetry": "A1", "relative_intensity": null, "raman_active": true, "kinetic_energy": "Se 95%"}, {"frequency_cm-1": 193, "symmetry": "E (⊥ c)", "relative_intensity": 0, "raman_active": true, "kinetic_energy": "Se 75%, Ag 25%"}, {"frequency_cm-1": 196, "symmetry": "B1", "relative_intensity": null, "raman_active": true, "kinetic_energy": "Se 74%, Ag 26%"}, {"frequency_cm-1": 200, "symmetry": "B2 (∥ c)", "relative_intensity": 3, "raman_active": true, "kinetic_energy": "Se 73%, Ag 27%"}, {"frequency_cm-1": 213, "symmetry": "A1", "relative_intensity": null, "raman_active": true, "kinetic_energy": "Se 95%"}, {"frequency_cm-1": 233, "symmetry": "A1", "relative_intensity": null, "raman_active": true, "kinetic_energy": "Se 96%", "motion": "stretches Ta–Se"}, {"frequency_cm-1": 249, "symmetry": "B2 (∥ c)", "relative_intensity": 43, "raman_active": true, "kinetic_energy": "Se 57%, Ta 38%", "motion": "stretches Ta–Se"}, {"frequency_cm-1": 249, "symmetry": "E (⊥ c)", "relative_intensity": 100, "raman_active": true, "kinetic_energy": "Se 58%, Ta 38%", "motion": "stretches Ta–Se"}, {"frequency_cm-1": 312, "symmetry": "E (⊥ c)", "relative_intensity": 80, "raman_active": true, "kinetic_energy": "V 77%, Se 21%", "motion": "stretches V–Se"}, {"frequency_cm-1": 312, "symmetry": "B2 (∥ c)", "relative_intensity": 47, "raman_active": true, "kinetic_energy": "V 77%, Se 21%", "motion": "stretches V–Se"}]}, "ground_state": {"method": "r²SCAN+rVV10", "program": "dft", "energy_above_hull_meV_per_atom": 44, "magnetic_order": "none"}, "notes_on_the_results": {"notes": ["The Born charges, as means over directions and each element's atoms, are 0.39 for Ag, 1.84 for Ta, 1.29 for V and −0.68 for Se. A line's dipole needn't follow from the mean Born charges, since their principal values run from −1.79 to 0.01 for Se.", "The lowest vibration at Γ, at 13 cm⁻¹, is too near zero to tell whether the crystal would distort."]}, "run_times": {"this_property": ["r²SCAN+rVV10 finite-difference Γ-point phonons with their ground state (16 atoms, 54 k-points): 2.9 min on 16 vCPUs (AMD EPYC).", "r²SCAN DFPT permittivity and Born charges with their ground state (16 atoms, 54 k-points, further k-points of its own for the field's response): 39 s on 16 vCPUs (AMD EPYC).", "Together these used 57 vCPU-minutes."]}}